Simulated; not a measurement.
{"formula": "Ge2S3", "space_group": "Pnma", "property": "Seebeck coefficient against doping and temperature", "of": {"carriers": "holes"}, "method": {"name": "Boltzmann equation at a constant relaxation time, on r²SCAN's bands with spin–orbit coupling and without rVV10", "program": "The DFT code and BoltzTraP2 26.3.1", "known_error": "In our tests on 18 doped crystals with gaps under 1 eV in r²SCAN, it missed 76 measured coefficients by 24 μV/K in the median, and nine in ten by under 100. Our checks add no k-points between the lines that a note describes, so a value can occasionally be off by several times what they show, above all where many bands cross near an edge, as in a supercell."}, "notes": ["Each mass is that of one parabolic band with as many holes and the same conductivity or Seebeck coefficient. Those are of the holes alone, and count the undoped crystal's own among them.", "The values without an axis are for grains of all orientations side by side.", "While one sign of carrier conducts, the coefficient depends on how the relaxation time changes with energy, and not on its length. The second set of values has scattering in proportion to the density of states, which in doped crystals missed measurements by more, nearly always falling short, and sometimes had the wrong sign.", "The highest power factor is sought among the dopings of 10¹⁷ to 10²¹ per cm³ that give the coefficient the carriers' own sign, and leave the Fermi level within 0.5 eV of the gap.", "Doping only moves the Fermi level in the static crystal's bands, which is crude at 10²¹ per cm³. Phonon drag and polarons are left out, and whether the crystal can be so doped or so heated isn't calculated."], "caution": "Some of these results are doubtful; see the notes after them.", "values": {"net_doping_per_cm3": [1e+18, 1e+19, 1e+20, 1e+21], "seebeck_coefficient_microvolt_per_K": {"300 K": [512, 316, 138, 36], "600 K": [221, 399, 219, 67], "900 K": [-65, 124, 256, 90]}, "seebeck_coefficient_with_scattering_by_density_of_states_microvolt_per_K": {"300 K": [458, 263, 90, 28], "600 K": [350, 347, 165, 46], "900 K": [85, 212, 211, 62]}, "seebeck_coefficient_by_axis_microvolt_per_K": {"a": {"300 K": [508, 312, 131, 31], "600 K": [434, 397, 210, 55], "900 K": [199, 297, 250, 71]}, "b": {"300 K": [530, 335, 160, 50], "600 K": [-20, 417, 250, 92], "900 K": [-226, -26, 283, 124]}, "c": {"300 K": [508, 312, 133, 21], "600 K": [156, 382, 202, 44], "900 K": [-132, 55, 230, 62]}}, "conductivity_over_relaxation_time_1e18_per_ohm_m_s": {"300 K": [0.04, 0.4, 3.7, 25], "600 K": [0.066, 0.34, 3.2, 24], "900 K": [0.57, 0.62, 2.8, 22]}, "conductivity_over_relaxation_time_by_axis_1e18_per_ohm_m_s": {"a": {"300 K": [0.069, 0.68, 6.2, 38], "600 K": [0.087, 0.55, 5.1, 35], "900 K": [0.57, 0.77, 4.3, 31]}, "b": {"300 K": [0.024, 0.24, 2.4, 25], "600 K": [0.066, 0.25, 2.5, 26], "900 K": [0.77, 0.71, 2.6, 26]}, "c": {"300 K": [0.027, 0.26, 2.4, 12], "600 K": [0.043, 0.21, 1.9, 11], "900 K": [0.38, 0.39, 1.6, 9.8]}}, "undoped_seebeck_coefficient_microvolt_per_K": {"300 K": -81, "600 K": -96, "900 K": -89}, "undoped_seebeck_coefficient_with_scattering_by_density_of_states_microvolt_per_K": {"300 K": 445, "600 K": 148, "900 K": 65}, "undoped_seebeck_coefficient_by_axis_microvolt_per_K": {"a": {"300 K": 523, "600 K": 265, "900 K": 182}, "b": {"300 K": -602, "600 K": -345, "900 K": -245}, "c": {"300 K": -189, "600 K": -166, "900 K": -154}}, "undoped_conductivity_over_relaxation_time_1e18_per_ohm_m_s": {"300 K": 0.00011, "600 K": 0.058, "900 K": 0.58}, "undoped_conductivity_over_relaxation_time_by_axis_1e18_per_ohm_m_s": {"a": {"300 K": 0.00012, "600 K": 0.059, "900 K": 0.55}, "b": {"300 K": 0.00012, "600 K": 0.074, "900 K": 0.79}, "c": {"300 K": 7.9e-05, "600 K": 0.041, "900 K": 0.38}}, "undoped_carriers_of_each_sign_per_cm3": {"300 K": 1300000000000000.0, "600 K": 7.9e+17, "900 K": 8.8e+18}, "fermi_level_below_the_valence_band_top_eV": {"300 K": [-0.09, -0.03, 0.05, 0.24], "600 K": [-0.22, -0.12, 0.01, 0.24], "900 K": [-0.24, -0.2, -0.05, 0.22]}, "conductivity_mass_in_electron_masses": {"300 K": [0.7, 0.71, 0.76, 1.1], "600 K": [0.84, 0.85, 0.89, 1.2], "900 K": [0.98, 0.98, 1.0, 1.3]}, "seebeck_mass_in_electron_masses": {"300 K": [1.2, 1.2, 1.2, 1.2], "600 K": [1.2, 1.2, 1.2, 1.1], "900 K": [1.2, 1.2, 1.2, 1.1]}, "highest_power_factor_over_relaxation_time_1e10_W_per_m_K2_s": {"300 K": 7.0, "600 K": 17, "900 K": 25}, "doping_at_that_power_factor_per_cm3": {"300 K": 9e+19, "600 K": 3e+20, "900 K": 4e+20}, "seebeck_coefficient_at_that_power_factor_microvolt_per_K": {"300 K": 148, "600 K": 149, "900 K": 165}, "gap_of_these_bands_eV": 0.55}, "structure": {"cell": {"a": 8.741, "b": 3.472, "c": 13.639}, "sites": [["Ge", "4c", 0.0546, 0.25, 0.1631], ["Ge", "4c", 0.1523, 0.25, 0.5518], ["S", "4c", 0.025, 0.25, 0.3962], ["S", "4c", 0.1759, 0.25, -0.0011], ["S", "4c", 0.2664, 0.25, 0.709]], "relaxed_in": "r²SCAN+rVV10", "starting_structure": "a guess, made by putting other elements into another crystal's structure, and relaxing or resizing it with learned potentials"}, "ground_state": {"method": "r²SCAN+rVV10", "program": "dft", "energy_above_hull_meV_per_atom": 83, "magnetic_order": "none"}, "notes_on_the_results": {"notes": ["The undoped crystal's own electrons and holes change the coefficient by 10 μV/K or more up to 10¹⁹ per cm³ at 600 K and up to 10¹⁹ at 900 K, and the second set's often at heavier doping and lower temperature too. Those values, of which some even have their sign reversed, hang on the gap, and on giving electrons and holes the same relaxation time. r²SCAN usually makes a gap too narrow. HSE06 gives these bands a gap of 0.99 eV.", "The bands have a gap of 0.55 eV, against a gap of 0.55 eV without spin–orbit coupling.", "The sums count the calculated bands' states within 1.2 eV of the band edges, with BoltzTraP2's limit on the Fermi function's argument (fd._FD_XMAX) set to 60. For the second set, our script finds the mean squared velocity at each energy in bins of 0.005 meV, on up to eight randomly shifted k-meshes.", "BoltzTraP2 interpolated the bands from 935 k-points that symmetry leaves distinct, and misses further points near the edges by about 1 meV. The crystal's lattice planes lie up to 13.6 Å apart, so each k-point near a band edge was put on a line of 16 across the zone, at right angles to those planes. As a check, the sums were repeated with lines of half as many, and with a Fourier series that is smoother from one line to the next, each time with other random shifts. That changes the given tables of Seebeck coefficients and conductivities by 5% or less, with a coefficient's size taken as at least 86 μV/K and at most 500.", "The undoped values hang on the gap, and the coefficient above all on the assumption that electrons and holes have the same relaxation time. At 300, 600 and 900 K the two sets disagree even in its sign, so the bands alone don't settle it. At 300 K they hold only for a perfect crystal, since a real one's defects can outnumber so few carriers.", "The remaining notes are on the crystal's structure and ground state.", "At its size, the gap in r²SCAN+rVV10 is typically 20 to 40% too narrow, by our tests, and can be under half the real one."]}, "run_times": {"this_property": ["r²SCAN single point, 2 runs (20 atoms): 10 s (20 k-points) and 21 s (96 k-points) on 4 vCPUs.", "r²SCAN single point with band energies, 2 runs (20 atoms, 60 k-points): 8 s (bands at 26 k-points) and 14 s (bands at 85 k-points) on 16 vCPUs (AMD EPYC).", "r²SCAN single point with band energies (20 atoms, 60 k-points, bands at 7 k-points): 15 s on 4 vCPUs (AMD EPYC).", "r²SCAN+SOC single point with band energies, 4 runs (20 atoms, 60 k-points): from 20 s (bands at 4 k-points) to 1.7 min (bands at 169 k-points) on 16 vCPUs (AMD EPYC), summing to 3.7 min.", "r²SCAN+SOC single point with band energies, 4 runs (20 atoms, 60 k-points): from 1.8 min to 6.6 min (both of those: bands at 164 k-points) on 16 vCPUs (Intel Xeon), summing to 16 min.", "BoltzTraP2, band interpolation and Boltzmann transport, 3 runs (20 atoms, 11 bands): from 20 s (500 irreducible k-points) to 28 s (935 irreducible k-points) on 4 vCPUs, summing to 68 s.", "Together these used 5.6 vCPU-hours."]}}